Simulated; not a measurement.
{"formula": "La3AgGeSe7", "space_group": "P6_3", "property": "effective masses", "method": {"name": "r²SCAN+rVV10 without spin–orbit coupling or phonons, as the bare bands' conductivity masses, averaged over each edge's carriers at 300 K", "program": "The DFT code and BoltzTraP2 26.3.1", "known_error": "In our tests against HSE06 with spin–orbit coupling, r²SCAN's mean masses were 8% off for the electrons of 12 semiconductors and 13% off for the holes of nine, which were mostly too light."}, "notes": ["A carrier's mass is the harmonic mean over directions.", "The distance to the next band is the least at one k-point, among the states within 0.1 eV of the edge.", "Coordinates of k are in the reciprocal axes of the conventional cell.", "The remaining notes are on the crystal's structure and ground state.", "r²SCAN+rVV10 puts Cu's and Ag's filled d levels too high, so such a compound's gap is typically 0.6 to 1.1 eV too narrow, and can close."], "structure": {"cell": {"a": 10.834, "c": 6.123}, "sites": [["Ag", "2a", 0, 0, 0], ["La", "6c", 0.1283, 0.3578, 0.4533], ["Ge", "2b", "1/3", "2/3", 0.8664], ["Se", "2b", "1/3", "2/3", 0.246], ["Se", "6c", 0.0961, 0.268, 0.9687], ["Se", "6c", 0.1035, 0.5829, 0.7132]], "relaxed_in": "r²SCAN+rVV10", "starting_structure": "a guess, made by putting other elements into another crystal's structure, and relaxing or resizing it with learned potentials"}, "values": {"electron_mass_mₑ": 0.73, "electron_masses_by_direction_mₑ": {"in the ab plane": 1.0, "along c": 0.47}, "electron_density_of_states_mass_mₑ": 1.2, "effective_density_of_conduction_states_at_300_K_per_cm3": 3.2e+19, "conduction_bottom_at": "near k = (0, 0, 0.35)", "distance_to_the_next_conduction_band_eV": 0.32, "hole_mass_mₑ": 1.3, "hole_masses_by_direction_mₑ": {"in the ab plane": 1.0, "along c": 2.6}, "hole_density_of_states_mass_mₑ": 2.1, "effective_density_of_valence_states_at_300_K_per_cm3": 7.4e+19, "valence_top_at": "near k = (0, 0, 0.14)", "distance_to_the_next_valence_band_eV": 0.0}, "ground_state": {"method": "r²SCAN+rVV10", "program": "dft", "energy_above_hull_meV_per_atom": 0, "magnetic_order": "none"}, "run_times": {"this_property": ["r²SCAN+rVV10 single point with band energies, 6 runs (24 atoms, 36 k-points): from 20 s (bands at 16 k-points) to 5.0 min (bands at 320 k-points) on 16 vCPUs (AMD EPYC), summing to 16 min.", "r²SCAN+rVV10 single point with band energies (24 atoms, 36 k-points, bands at 1 k-point): 36 s on 4 vCPUs (AMD EPYC).", "BoltzTraP2, band interpolation and Boltzmann transport (24 atoms, 7 bands, 489 irreducible k-points): 12 s on 4 vCPUs (Intel Xeon).", "Together these used 4.3 vCPU-hours."]}}